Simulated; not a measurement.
{"formula": "NiCu3Al6", "space_group": "P3m1", "property": "Bader charges", "method": {"name": "r²SCAN, with Bader's analysis of the density", "program": "our DFT code", "known_error": "In our tests on over 100 crystals, our DFT code's and VASP's mean charges of an element differed by 0.01 e in the median, and by about 0.3 e at most, in perchlorates, where our DFT code's match a calculation with all the electrons."}, "notes": ["Sites are numbered by element in the order of the structure's list, and are given only where an element's atoms differ by 0.05 e or more.", "A Bader charge is not an oxidation state: in a salt it's usually smaller, and in an alloy it also counts how the atoms share the space.", "Our own script averages the atoms' charges, and gives any maximum of the density on a bond between two like atoms of a non-metal or metalloid to those atoms.", "Electrons between the atoms, as in an electride, count as an atom's unless the density has a maximum there."], "structure": {"cell": {"a": 4.092, "c": 9.829}, "sites": [["Ni", "1a", 0, 0, 0], ["Cu", "1a", 0, 0, 0.497], ["Cu", "1b", "1/3", "2/3", 0.1485], ["Cu", "1b", "1/3", "2/3", 0.6499], ["Al", "1a", 0, 0, 0.2458], ["Al", "1a", 0, 0, 0.7564], ["Al", "1b", "1/3", "2/3", 0.395], ["Al", "1b", "1/3", "2/3", 0.8999], ["Al", "1c", "2/3", "1/3", 0.0552], ["Al", "1c", "2/3", "1/3", 0.5754]], "relaxed_in": "r²SCAN", "starting_structure": "a guess, made by putting other elements into another crystal's structure, and relaxing or resizing it with learned potentials"}, "values": {"mean_charges_e": {"Ni": -2.99, "Cu": -2.14, "Al": 1.57}, "charges_of_unlike_sites_e": {"Cu1": -2.17, "Cu2": -1.97, "Cu3": -2.27, "Al1": 1.55, "Al2": 1.54, "Al3": 1.48, "Al4": 1.65, "Al5": 1.67, "Al6": 1.52}, "mean_basin_volumes_Å3": {"Ni": 24.4, "Cu": 22.0, "Al": 8.7}}, "ground_state": {"method": "r²SCAN", "program": "our DFT code", "energy_above_hull_meV_per_atom": 12, "magnetic_order": "none"}, "run_times": {"this_property": ["Our DFT code, r²SCAN single point with Bader charges (10 atoms, 576 k-points): 53 s on 4 vCPUs (AMD EPYC)."]}}